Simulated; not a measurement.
{"material": "Fm-3m KI(100) on I-42d CuAlS₂(103)", "family": "junctions of semiconductors and insulators", "design": {"substrate": "CuAlS2", "film": "KI", "fit": 1}, "method": "One abrupt interface between two stoichiometric slabs in vacuum, at 0 K, with the film strained to the substrate. Each crystal was relaxed beforehand in r²SCAN+rVV10 in VASP. The learned potential PET-MAD ranked its faces and endings, and with D3 chose the arrangement, and but for a ferromagnet set the film's thinning and inner displacements and each slab's far face, which DFT holds as they are. r²SCAN+rVV10 in our DFT code (PAW, 480 eV, dipole correction) relaxed up to 6 Å on each side of the interface, and the same atoms of each slab alone, for up to three pairs of endings. The values are those of the pair with the highest work of separation less what its two cuts cost in the potential. Band edges are those of the unstrained bulk crystals in HSE06, plus any spin–orbit shift from r²SCAN in VASP, lined up by the atoms' potentials in each slab's middle, and followed to the interface along any field there.", "check_against_measurements": {"summary": "The valence offsets were compared with published measurements on 103 pairs, whatever face was measured, and the conduction offsets on 40, many of them derived from measured gaps. They were 0.91 and 0.93 eV off (root mean square). Half of the valence offsets were within 0.38 eV, but 19 missed by over 1 eV, and the worst by 3.9 eV. Sorted afterwards, those with a face that is said to be made neutral by a partly filled plane, or with a warning of a field, did no better than predicting no change, and those with a gap of over 6 eV were about 1.2 eV off. The work and the dipole are unchecked. About a fifth of the library was added after this comparison: most of its magnets, ordered alloys and semimetals, every crystal of over 24 atoms, and those with Pr, Nd or a noble gas.", "properties": {"valence offset": {"bar": "missed, with a mean error in a change of 0.92 eV, against a bar of 0.35 and 1.76 for predicting no change", "least_change_taken_as_resolved": "0.95 eV"}, "conduction offset": {"bar": "missed, with a mean error in a change of 0.70 eV, against a bar of 0.35 and 1.42 for predicting no change", "least_change_taken_as_resolved": "0.95 eV"}}}, "known_limit": "Where a line on other endings gives only their values, their warnings weren't printed. Such an ending may have a field, charge in its bands, next to no gap or rearranged atoms, as about half of those in a test of junctions did. Our DFT code often warns that a k-mesh, which is shifted off Γ, lacks the crystal's symmetry. For 107 bulk crystals with that warning, the HSE06 gaps were within 0.1 eV of VASP's. Its effect on the slabs is untested.", "warnings": ["Nothing tests whether the two crystals would react, or whether this interface could be grown. Other faces, endings or oxygen contents can give very different values."], "caution": "Some of these results are doubtful; see the notes after them.", "substrate": {"formula": "CuAlS2", "space_group": "I-42d", "lattice_lengths_A": [5.277, 5.277, 10.446], "face": "(103)", "cells_in_the_ending": 1, "outer_planes_before_relaxing": "S, Al at 0.4 Å, S at 0.7 Å, Al at 1.1 Å", "hse06_gap_eV": 3.14, "spin_orbit_coupling_included": true, "bare_ionisation_energy_eV": 7.01, "bare_electron_affinity_eV": 3.87}, "film": {"formula": "KI", "space_group": "Fm-3m", "lattice_lengths_A": [7.013, 7.013, 7.013], "face": "(100)", "cells_in_the_ending": 1, "outer_planes_before_relaxing": "KI, KI at 3.5 Å", "hse06_gap_eV": 4.71, "spin_orbit_coupling_included": true, "bare_ionisation_energy_eV": 5.95, "bare_electron_affinity_eV": 1.24}, "fit": "6 cells of KI(100) on 3 of CuAlS₂(103), with [01-1] along [3-1-1], in 150.1 Å² and 240 atoms; the film is strained by +3.7% and −1.9% in the plane and +0.1% along its normal", "values": {"valence_offset_eV": -1.15, "conduction_offset_eV": 0.43, "work_of_separation_J_per_m2": 0.43, "shortest_distance_across_A": 2.64, "interface_dipole_eV": -2.21, "alignment": "straddling (type I), with the lower conduction edge in CuAlS₂ and the higher valence edge in CuAlS₂"}, "standard_errors": {}, "definitions": {"valence_offset_eV": "The film's valence edge less the substrate's.", "conduction_offset_eV": "The film's conduction edge less the substrate's.", "work_of_separation_J_per_m2": "The energy to part the interface into two relaxed slabs, with the film still strained.", "shortest_distance_across_A": "The shortest distance between an atom of the substrate and one of the film.", "interface_dipole_eV": "How far joining raises the film's levels against the substrate's, from where a common vacuum level puts them."}, "search": ["the learned potential PET-MAD, with D3's dispersion, relaxed 32 placings of 2 pairs of endings, and has a work of separation of 0.44 J/m² for this one", "CuAlS₂ ends, before relaxing and in one cell of its face, in S, Al at 0.4 Å, S at 0.7 Å, Al at 1.1 Å", "KI ends, before relaxing and in one cell of its face, in KI, KI at 3.5 Å"], "other_endings": ["in the same DFT with CuAlS₂ ending in Cu, S at 0.4 Å, Cu at 0.7 Å, S at 1.1 Å, which ranks 0.10 J/m² behind: valence offset −0.51 eV, conduction offset +1.07 eV, dipole −1.12 eV and work of separation 0.34 J/m²"], "bonding": "shortest distance across 2.64 Å (I–Al, the film's atom first); contacts within 1.17 times their covalent radii and 0.7 Å of both atoms' shortest: I–Al 2.7 per nm² at 2.64–2.73 Å, K–S 8.0 per nm² at 3.01–3.45 Å, K–Cu 2.0 per nm² at 3.54–3.66 Å", "structure": {"cell_A": [[2.639, 9.484, 0.0], [-15.832, 0.0, 0.0], [0.0, 0.0, 53.76]], "symbols": "Cu S Cu S Al S Al S Cu S Cu S Al S Al S Cu S Cu S Al S Al S Cu S Cu S Al S Al S Cu S Cu S Al S Al S Cu S Cu S Al S Al S Cu S Cu S Al S Al S Cu S Cu S Al S Al S Cu S Cu S Al S Al S Cu S Cu S Al S Al S Cu S Cu S Al S Al S Cu S Cu S Al S Al S Cu S Cu S Al S Al S Cu S Cu S Al S Al S Cu S Cu S Al S Al S Cu S Cu S Al S Al S Cu S Cu S Al S Al S Cu S Cu S Al S Al S Cu S Cu S Al S Al S Cu S Cu S Al S Al S Cu S Cu S Al S Al S K I K I K I K I K I K I K I K I K I K I K I K I K I K I K I K I K I K I K I K I K I K I K I K I K I K I K I K I K I K I K I K I K I K I K I K I", "substrate_atoms": 168, "positions_from_the_learned_potential_A": [[-8.06, 5.1, 7.74], [-9.56, 3.79, 7.05], [-8.36, 2.19, 8.11], [-9.31, 0.19, 7.62], [-11.02, 8.17, 8.8], [-11.78, 6.07, 8.81], [-10.49, 4.16, 9.01], [-6.57, 2.37, 9.48], [-10.29, 0.52, 9.63], [-9.27, 8.3, 10.18], [-7.97, 6.42, 10.56], [-9.26, 4.55, 10.91], [-7.9, 2.77, 11.26], [-9.22, 0.96, 11.63], [-10.55, 8.64, 12.02], [-11.87, 6.84, 12.39], [-10.55, 4.99, 12.73], [-6.63, 3.17, 13.09], [-10.55, 1.35, 13.46], [-9.24, 8.98, 13.8], [-7.92, 7.19, 14.18], [-9.2, 5.37, 14.55], [-7.92, 3.55, 14.91], [-9.24, 1.76, 15.29], [-10.55, 9.39, 15.64], [-11.91, 7.57, 16.0], [-10.55, 5.75, 16.36], [-6.6, 3.9, 16.71], [-10.55, 2.11, 17.09], [-6.56, 0.29, 17.45], [-7.92, 7.96, 17.82], [-9.24, 6.16, 18.2], [-7.92, 4.32, 18.54], [-9.27, 2.49, 18.91], [-7.92, 0.67, 19.27], [-11.87, 8.31, 19.61], [-10.55, 6.52, 20.0], [-11.84, 4.7, 20.36], [-10.55, 2.88, 20.72], [-6.6, 1.09, 21.11], [-7.91, 8.73, 21.44], [-9.24, 6.91, 21.8], [-7.91, 5.09, 22.18], [-9.2, 3.23, 22.5], [-7.87, 1.46, 22.95], [-11.83, 9.08, 23.22], [-10.49, 7.32, 23.65], [-11.69, 5.4, 23.95], [-10.45, 3.49, 24.38], [-6.58, 1.87, 24.76], [-7.83, 9.46, 25.18], [-9.22, 7.61, 25.45], [-7.96, 5.79, 25.77], [-9.21, 3.99, 26.22], [-8.07, 2.06, 26.51], [-9.27, 0.35, 27.03], [-2.79, 5.1, 7.74], [-4.28, 3.79, 7.05], [-3.08, 2.19, 8.11], [-4.03, 0.19, 7.62], [-5.74, 8.17, 8.8], [-6.5, 6.07, 8.81], [-5.21, 4.16, 9.01], [-1.29, 2.37, 9.48], [-5.01, 0.52, 9.63], [-3.99, 8.3, 10.18], [-2.7, 6.42, 10.56], [-3.98, 4.55, 10.91], [-2.62, 2.77, 11.26], [-3.94, 0.96, 11.63], [-5.27, 8.64, 12.02], [-6.6, 6.84, 12.39], [-5.28, 4.99, 12.73], [-1.35, 3.17, 13.09], [-5.28, 1.35, 13.46], [-3.96, 8.98, 13.8], [-2.64, 7.19, 14.18], [-3.92, 5.37, 14.55], [-2.64, 3.55, 14.91], [-3.96, 1.76, 15.29], [-5.28, 9.39, 15.64], [-6.63, 7.57, 16.0], [-5.28, 5.75, 16.36], [-1.32, 3.9, 16.71], [-5.28, 2.11, 17.09], [-1.28, 0.29, 17.45], [-2.64, 7.96, 17.82], [-3.96, 6.16, 18.2], [-2.64, 4.32, 18.54], [-3.99, 2.49, 18.91], [-2.64, 0.67, 19.27], [-6.6, 8.31, 19.61], [-5.28, 6.52, 20.0], [-6.56, 4.7, 20.36], [-5.28, 2.88, 20.72], [-1.32, 1.09, 21.11], [-2.65, 8.73, 21.42], [-4.0, 6.92, 21.8], [-2.68, 5.11, 22.25], [-3.95, 3.22, 22.53], [-2.59, 1.45, 22.93], [-6.59, 9.16, 23.25], [-5.34, 7.36, 23.6], [-6.57, 5.49, 24.0], [-5.13, 3.76, 24.43], [-1.3, 1.84, 24.73], [-5.17, 0.09, 25.13], [-3.88, 7.62, 25.28], [-3.07, 5.59, 25.06], [-3.95, 4.07, 26.36], [-2.77, 2.13, 26.46], [-3.88, 0.35, 26.95], [-13.34, 5.1, 7.74], [1.0, 3.79, 7.05], [-13.64, 2.19, 8.11], [-14.58, 0.19, 7.62], [-0.46, 8.17, 8.8], [-1.23, 6.07, 8.81], [0.07, 4.16, 9.01], [-11.85, 2.37, 9.48], [-15.56, 0.52, 9.63], [1.29, 8.3, 10.18], [-13.25, 6.42, 10.56], [-14.53, 4.55, 10.91], [-13.17, 2.77, 11.26], [-14.5, 0.96, 11.63], [0.01, 8.64, 12.02], [-1.32, 6.84, 12.39], [-0.0, 4.99, 12.73], [-11.91, 3.17, 13.09], [-0.0, 1.35, 13.46], [1.32, 8.98, 13.8], [-13.19, 7.19, 14.18], [1.35, 5.37, 14.55], [-13.19, 3.55, 14.91], [-14.51, 1.76, 15.29], [-0.0, 9.39, 15.64], [-1.35, 7.57, 16.0], [-0.0, 5.75, 16.36], [-11.87, 3.9, 16.71], [-0.0, 2.11, 17.09], [-11.84, 0.29, 17.45], [-13.19, 7.96, 17.82], [1.32, 6.16, 18.2], [-13.19, 4.32, 18.54], [-14.55, 2.49, 18.91], [-13.19, 0.67, 19.27], [-1.32, 8.31, 19.61], [-0.0, 6.52, 20.0], [-1.28, 4.7, 20.36], [-0.0, 2.88, 20.72], [-11.87, 1.09, 21.11], [-13.19, 8.73, 21.43], [1.29, 6.91, 21.81], [-13.21, 5.11, 22.28], [-14.47, 3.2, 22.5], [-13.15, 1.41, 22.94], [-1.3, 9.15, 23.22], [-0.02, 7.37, 23.61], [-1.18, 5.43, 23.95], [0.16, 3.62, 24.4], [-11.89, 1.79, 24.77], [-15.72, 0.02, 25.09], [1.36, 7.59, 25.36], [-13.54, 5.62, 25.1], [-14.46, 4.03, 26.29], [-13.36, 2.03, 26.5], [-14.51, 0.29, 26.95], [-7.08, 5.07, 46.65], [-5.32, 1.91, 46.71], [-5.31, 1.9, 43.2], [-7.07, 5.07, 43.18], [-7.08, 5.06, 39.69], [-5.32, 1.9, 39.69], [-5.32, 1.9, 36.18], [-7.08, 5.06, 36.18], [-7.02, 5.06, 32.72], [-5.25, 1.93, 32.81], [-3.95, 0.94, 29.92], [-6.81, 6.21, 28.09], [-8.39, 0.32, 46.65], [-4.0, 6.65, 46.71], [-3.99, 6.65, 43.2], [-8.39, 0.33, 43.18], [-8.4, 0.32, 39.69], [-4.0, 6.64, 39.69], [-4.0, 6.64, 36.18], [-8.4, 0.32, 36.18], [-8.39, 0.4, 32.7], [-4.13, 6.76, 32.72], [-4.13, 8.37, 28.21], [-6.77, 2.36, 28.86], [-11.91, 6.65, 46.65], [-10.15, 3.49, 46.71], [-10.15, 3.49, 43.2], [-11.91, 6.65, 43.18], [-11.92, 6.64, 39.69], [-10.16, 3.48, 39.69], [-10.16, 3.48, 36.18], [-11.92, 6.64, 36.18], [-11.92, 6.75, 32.71], [-10.12, 3.51, 32.67], [-9.51, 4.32, 29.32], [-11.9, 6.64, 29.34], [-13.23, 1.9, 46.65], [-8.83, 8.23, 46.71], [-8.83, 8.23, 43.2], [-13.23, 1.91, 43.18], [-13.24, 1.9, 39.69], [-8.84, 8.22, 39.69], [-8.84, 8.22, 36.18], [-13.24, 1.9, 36.18], [-13.21, 1.77, 32.56], [-8.76, 8.21, 32.46], [-9.26, 8.64, 28.45], [-12.21, 2.45, 28.9], [-0.92, 8.23, 46.65], [0.84, 5.07, 46.71], [0.84, 5.07, 43.2], [-0.92, 8.23, 43.18], [-0.92, 8.22, 39.69], [0.83, 5.06, 39.69], [0.83, 5.06, 36.18], [-0.92, 8.22, 36.18], [-0.88, 7.93, 32.85], [1.0, 4.88, 32.79], [1.17, 4.76, 29.36], [-1.28, 7.0, 29.62], [-2.24, 3.48, 46.65], [-0.48, 0.33, 46.71], [-0.48, 0.32, 43.2], [-2.24, 3.49, 43.18], [-2.24, 3.48, 39.69], [-0.48, 0.32, 39.69], [-0.48, 0.32, 36.18], [-2.24, 3.48, 36.18], [-2.22, 3.69, 32.56], [-0.66, 0.37, 32.49], [1.49, 8.73, 28.33], [-1.41, 2.7, 28.71]], "relaxed_positions_A": [[-8.06, 5.1, 7.74], [-9.56, 3.79, 7.05], [-8.36, 2.19, 8.11], [-9.31, 0.19, 7.62], [-11.02, 8.17, 8.8], [-11.78, 6.07, 8.81], [-10.49, 4.16, 9.01], [-6.57, 2.37, 9.48], [-10.29, 0.52, 9.63], [-9.27, 8.3, 10.18], [-7.97, 6.42, 10.56], [-9.26, 4.55, 10.91], [-7.9, 2.77, 11.26], [-9.22, 0.96, 11.63], [-10.55, 8.64, 12.02], [-11.87, 6.84, 12.39], [-10.55, 4.99, 12.73], [-6.63, 3.17, 13.09], [-10.55, 1.35, 13.46], [-9.24, 8.98, 13.8], [-7.92, 7.19, 14.18], [-9.2, 5.37, 14.55], [-7.92, 3.55, 14.91], [-9.24, 1.76, 15.29], [-10.55, 9.39, 15.64], [-11.91, 7.57, 16.0], [-10.55, 5.75, 16.36], [-6.6, 3.9, 16.71], [-10.55, 2.11, 17.09], [-6.56, 0.29, 17.45], [-7.92, 7.96, 17.82], [-9.24, 6.16, 18.2], [-7.92, 4.32, 18.54], [-9.27, 2.49, 18.91], [-7.92, 0.67, 19.27], [-11.87, 8.31, 19.61], [-10.55, 6.52, 20.0], [-11.84, 4.7, 20.36], [-10.55, 2.88, 20.72], [-6.6, 1.09, 21.11], [-7.91, 8.73, 21.44], [-9.25, 6.9, 21.8], [-7.91, 5.09, 22.18], [-9.2, 3.23, 22.51], [-7.87, 1.45, 22.95], [-11.83, 9.09, 23.23], [-10.49, 7.32, 23.65], [-11.7, 5.41, 23.95], [-10.47, 3.51, 24.39], [-6.6, 1.86, 24.78], [-7.84, 9.44, 25.2], [-9.23, 7.59, 25.45], [-7.97, 5.78, 25.76], [-9.22, 3.99, 26.23], [-8.09, 2.06, 26.51], [-9.28, 0.35, 27.05], [-2.79, 5.1, 7.74], [-4.28, 3.79, 7.05], [-3.08, 2.19, 8.11], [-4.03, 0.19, 7.62], [-5.74, 8.17, 8.8], [-6.5, 6.07, 8.81], [-5.21, 4.16, 9.01], [-1.29, 2.37, 9.48], [-5.01, 0.52, 9.63], [-3.99, 8.3, 10.18], [-2.7, 6.42, 10.56], [-3.98, 4.55, 10.91], [-2.62, 2.77, 11.26], [-3.94, 0.96, 11.63], [-5.27, 8.64, 12.02], [-6.6, 6.84, 12.39], [-5.28, 4.99, 12.73], [-1.35, 3.17, 13.09], [-5.28, 1.35, 13.46], [-3.96, 8.98, 13.8], [-2.64, 7.19, 14.18], [-3.92, 5.37, 14.55], [-2.64, 3.55, 14.91], [-3.96, 1.76, 15.29], [-5.28, 9.39, 15.64], [-6.63, 7.57, 16.0], [-5.28, 5.75, 16.36], [-1.32, 3.9, 16.71], [-5.28, 2.11, 17.09], [-1.28, 0.29, 17.45], [-2.64, 7.96, 17.82], [-3.96, 6.16, 18.2], [-2.64, 4.32, 18.54], [-3.99, 2.49, 18.91], [-2.64, 0.67, 19.27], [-6.6, 8.31, 19.61], [-5.28, 6.52, 20.0], [-6.56, 4.7, 20.36], [-5.28, 2.88, 20.72], [-1.32, 1.09, 21.11], [-2.65, 8.72, 21.43], [-4.01, 6.91, 21.81], [-2.65, 5.1, 22.23], [-3.95, 3.23, 22.54], [-2.6, 1.45, 22.93], [-6.6, 9.16, 23.26], [-5.34, 7.36, 23.61], [-6.57, 5.49, 24.01], [-5.18, 3.72, 24.45], [-1.31, 1.83, 24.75], [-5.18, 0.07, 25.14], [-3.89, 7.61, 25.3], [-3.08, 5.58, 25.07], [-3.96, 4.05, 26.35], [-2.79, 2.12, 26.46], [-3.89, 0.33, 26.97], [-13.34, 5.1, 7.74], [1.0, 3.79, 7.05], [-13.64, 2.19, 8.11], [-14.58, 0.19, 7.62], [-0.46, 8.17, 8.8], [-1.23, 6.07, 8.81], [0.07, 4.16, 9.01], [-11.85, 2.37, 9.48], [-15.56, 0.52, 9.63], [1.29, 8.3, 10.18], [-13.25, 6.42, 10.56], [-14.53, 4.55, 10.91], [-13.17, 2.77, 11.26], [-14.5, 0.96, 11.63], [0.01, 8.64, 12.02], [-1.32, 6.84, 12.39], [0.0, 4.99, 12.73], [-11.91, 3.17, 13.09], [0.0, 1.35, 13.46], [1.32, 8.98, 13.8], [-13.19, 7.19, 14.18], [1.35, 5.37, 14.55], [-13.19, 3.55, 14.91], [-14.51, 1.76, 15.29], [0.0, 9.39, 15.64], [-1.35, 7.57, 16.0], [0.0, 5.75, 16.36], [-11.87, 3.9, 16.71], [0.0, 2.11, 17.09], [-11.84, 0.29, 17.45], [-13.19, 7.96, 17.82], [1.32, 6.16, 18.2], [-13.19, 4.32, 18.54], [-14.55, 2.49, 18.91], [-13.19, 0.67, 19.27], [-1.32, 8.31, 19.61], [0.0, 6.52, 20.0], [-1.28, 4.7, 20.36], [0.0, 2.88, 20.72], [-11.87, 1.09, 21.11], [-13.2, 8.72, 21.43], [1.29, 6.9, 21.81], [-13.18, 5.1, 22.24], [-14.48, 3.21, 22.51], [-13.15, 1.41, 22.94], [-1.3, 9.15, 23.23], [-0.02, 7.37, 23.62], [-1.19, 5.44, 23.95], [0.12, 3.61, 24.41], [-11.9, 1.78, 24.78], [-15.73, -0.01, 25.11], [1.35, 7.58, 25.38], [-13.54, 5.62, 25.11], [-14.47, 4.02, 26.29], [-13.37, 2.03, 26.49], [-14.52, 0.29, 26.97], [-7.07, 5.08, 46.66], [-5.31, 1.92, 46.72], [-5.31, 1.92, 43.21], [-7.07, 5.08, 43.19], [-7.07, 5.07, 39.7], [-5.32, 1.91, 39.7], [-5.32, 1.91, 36.19], [-7.07, 5.07, 36.19], [-7.02, 5.06, 32.71], [-5.26, 1.94, 32.84], [-3.96, 0.93, 29.94], [-6.8, 6.2, 28.09], [-8.39, 0.34, 46.66], [-3.99, 6.66, 46.72], [-3.99, 6.66, 43.21], [-8.39, 0.34, 43.19], [-8.39, 0.33, 39.7], [-4.0, 6.65, 39.7], [-4.0, 6.65, 36.19], [-8.39, 0.33, 36.19], [-8.39, 0.42, 32.67], [-4.13, 6.78, 32.74], [-4.12, 8.37, 28.23], [-6.79, 2.35, 28.89], [-11.91, 6.66, 46.66], [-10.15, 3.5, 46.72], [-10.14, 3.5, 43.21], [-11.9, 6.66, 43.19], [-11.91, 6.65, 39.7], [-10.15, 3.49, 39.7], [-10.15, 3.49, 36.19], [-11.91, 6.65, 36.19], [-11.92, 6.75, 32.71], [-10.12, 3.51, 32.69], [-9.52, 4.33, 29.34], [-11.9, 6.65, 29.35], [-13.23, 1.92, 46.66], [-8.83, 8.25, 46.72], [-8.82, 8.24, 43.21], [-13.22, 1.92, 43.19], [-13.23, 1.91, 39.7], [-8.83, 8.23, 39.7], [-8.83, 8.23, 36.19], [-13.23, 1.91, 36.19], [-13.21, 1.77, 32.55], [-8.76, 8.2, 32.48], [-9.28, 8.63, 28.43], [-12.21, 2.44, 28.92], [-0.91, 8.24, 46.66], [0.85, 5.08, 46.72], [0.85, 5.08, 43.21], [-0.91, 8.25, 43.19], [-0.92, 8.23, 39.7], [0.84, 5.07, 39.7], [0.84, 5.07, 36.19], [-0.92, 8.23, 36.19], [-0.87, 7.94, 32.86], [0.99, 4.88, 32.8], [1.16, 4.77, 29.35], [-1.3, 7.0, 29.65], [-2.23, 3.5, 46.66], [-0.47, 0.34, 46.72], [-0.47, 0.34, 43.21], [-2.23, 3.5, 43.19], [-2.24, 3.49, 39.7], [-0.48, 0.33, 39.7], [-0.48, 0.33, 36.19], [-2.24, 3.49, 36.19], [-2.23, 3.71, 32.55], [-0.66, 0.38, 32.51], [1.48, 8.73, 28.34], [-1.42, 2.7, 28.72]], "largest_force_eV_per_A": 0.028}, "notes_on_the_results": {"warnings": ["The interface has rearranged, moving an atom of I in KI by 2.6 Å. The work includes that, and another search could end elsewhere."]}, "run_times": ["structure search with the learned potential PET-MAD and D3 (240 atoms): 642 s on 16 vCPUs (AMD EPYC).", "r²SCAN+rVV10 potentials and edges of a bulk crystal in our DFT code, 2 runs (2 to 8 atoms): 4 to 6 s each on 16 vCPUs (AMD EPYC).", "HSE06 band edges of a bulk crystal in our DFT code, 2 runs (2 to 8 atoms): 7 to 15 s each on 16 vCPUs (AMD EPYC).", "r²SCAN+rVV10 relaxation of a slab in our DFT code, 5 runs (72 to 240 atoms): 43 to 672 s each on 16 vCPUs (AMD EPYC, Intel Xeon).", "r²SCAN+rVV10 single point of a slab in our DFT code, 5 runs (72 to 240 atoms): 23 to 383 s each on 16 vCPUs (AMD EPYC, Intel Xeon)."]}